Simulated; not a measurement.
{"formula": "Ba6BiSe2At3", "space_group": "C2/m", "property": "orbital make-up of the electronic states", "method": {"name": "r²SCAN+rVV10, with Löwdin's projections of the states", "program": "our DFT code", "known_error": "In our tests on 61 crystals, our DFT code and VASP agreed within 0.05 eV on a centre and 1 point on a share nine times in ten, but another choice of orbitals often changes a share by 10 to 60% of itself, and typically moves a centre by 0.1 eV, or by 0.3 for an early metal's d and 0.7 for a metal's p."}, "notes": ["Our DFT code projects the states on free atoms' orbitals, made orthogonal by Löwdin's method, and our own script averages over energy, so counts and shares are approximate.", "A shell's centre is the mean energy of the middle 80% of its filled states, over all its element's atoms, and its marks are the means around their 10% and 90% points. Its count includes its share of the bonds, so a formally empty shell has one too.", "Energies are from the Fermi level, and states are counted down to −17 eV. A shell may have gaps between its marks, so its centre is a mean and needn't be a level. Weight in a distant band can pull a mark far out, and the centre too.", "Densities of states are of both spins, and are converged to about 5%, except beside narrow peaks and in dips. Those at the Fermi level are averaged over about 0.1 eV, so beside a steep edge they take in its tail.", "The rest of the states lies in shells that aren't named, such as most elements' outer s, or in no orbital, as between the atoms. Most metals' empty p shells aren't projected on, so their neighbours' counts and shares take in part of that weight.", "The empty d shell of Ba is projected on for the shares, and not for the counts.", "The d shell of Ba is wide enough to take in part of the neighbours' states, so its weight at the Fermi level can be too high.", "These states are calculated without spin–orbit coupling, which would split At 6p, Ba 5p, Bi 6p and Se 4p.", "The remaining notes are on the crystal's structure and ground state.", "Nearly all the compounds of At from which the hull is built are copies of like elements' compounds, so a missing competing phase is likelier than usual.", "Spin–orbit coupling, left out unless a result names it, is strong in At. In our r²SCAN tests it raised four astatides' formation energies by 0.2 eV per At atom, lowered KAtF₄'s by as much, and narrowed the astatides' gaps by up to 0.9 eV."], "values": {"filled_shells": {"Ba 5p": {"electrons_per_atom": 5.9, "centre_eV": -15.01, "lower_mark_eV": -15.4, "upper_mark_eV": -14.6}, "Bi 6s": {"electrons_per_atom": 1.8, "centre_eV": -10.61, "lower_mark_eV": -11.6, "upper_mark_eV": -10.6}, "Bi 6p": {"electrons_per_atom": 5.0, "centre_eV": -2.11, "lower_mark_eV": -2.8, "upper_mark_eV": -2.0}, "Se 4p": {"electrons_per_atom": 5.4, "centre_eV": -3.9, "lower_mark_eV": -4.3, "upper_mark_eV": -3.8}, "At 6p": {"electrons_per_atom": 5.7, "centre_eV": -5.18, "lower_mark_eV": -5.6, "upper_mark_eV": -4.6}}, "states_at_the_fermi_level_per_eV_per_atom": 0.44, "mean_states_per_eV_per_atom_in_ranges_from_the_fermi_level": {"−1.5 to 0 eV": 0.11, "−0.3 to 0 eV": 0.34, "0 to 0.3 eV": 0.57, "0 to 1.5 eV": 0.77}, "shares_at_the_fermi_level_percent": {"Ba 5d": 86, "At 6p": 2, "Bi 6p": 1, "Se 4p": 1, "the rest": 9}, "states_at_the_fermi_level_per_eV_per_atom_of_its_element": {"Ba 5d": 0.76, "Bi 6s": 0.01, "Bi 6p": 0.057, "Se 4p": 0.026, "At 6p": 0.037}}, "structure": {"cell": {"a": 8.402, "b": 14.567, "c": 8.742, "beta": 108.74}, "sites": [["Ba", "4i", 0.2746, 0, 0.7878], ["Ba", "8j", 0.2443, 0.1724, 0.2153], ["Bi", "2a", 0, 0, 0], ["Se", "4g", 0, 0.3328, 0], ["At", "2d", 0, 0.5, 0.5], ["At", "4h", 0, 0.1616, 0.5]], "relaxed_in": "r²SCAN+rVV10", "starting_structure": "a guess, made by putting other elements into another crystal's structure, with its cell estimated from like compounds, by learned potentials and a fit to DFT's volumes"}, "ground_state": {"method": "r²SCAN+rVV10", "program": "our DFT code", "energy_above_hull_meV_per_atom": 0, "magnetic_order": "none"}, "notes_on_the_results": {"notes": ["Within 1.5 eV of the Fermi level the density of states, per eV and atom and averaged over about 0.1 eV, is highest (1.02) at the upper end of that range. Unaveraged, it is under 0.002, as in a gap or a very light band, from about −1.89 to −0.74 eV."]}, "run_times": {"this_property": ["Our DFT code, r²SCAN+rVV10 single point with density of states, 2 runs (12 atoms, 5×5×5 k-mesh, 800-point k-mesh for the density of states): 54 to 96 s each on 16 vCPUs.", "Of these, the runs added for the analysis of the shells (methods run: r²SCAN+rVV10) used 14 vCPU-minutes.", "Of these, the runs added for the analysis of the Fermi level (methods run: r²SCAN+rVV10) used 26 vCPU-minutes.", "A calculation may also rest on runs that weren't added for it."]}}